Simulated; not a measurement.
{"formula": "Ca7In3O2", "space_group": "Cmmm", "property": "Bader charges", "method": {"name": "r²SCAN, with Bader's analysis of the density", "program": "our DFT code", "known_error": "In our tests on over 100 crystals, our DFT code's and VASP's mean charges of an element differed by 0.01 e in the median, and by about 0.3 e at most, in perchlorates, where our DFT code's match a calculation with all the electrons."}, "notes": ["Sites are numbered by element in the order of the structure's list, and are given only where an element's atoms differ by 0.05 e or more.", "A Bader charge is not an oxidation state: in a salt it's usually smaller, and in an alloy it also counts how the atoms share the space.", "Our own script averages the atoms' charges, and gives any maximum of the density on a bond between two like atoms of a non-metal or metalloid to those atoms.", "Electrons between the atoms, as in an electride, count as an atom's unless the density has a maximum there."], "caution": "The crystal's structure or ground state is in some doubt; see the notes after the results.", "values": {"mean_charges_e": {"Ca": 1.32, "In": -2.04, "O": -1.58}, "charges_of_unlike_sites_e": {"In1": -2.62, "In2": -1.74}, "mean_basin_volumes_Å3": {"Ca": 15.1, "In": 48.0, "O": 16.6}}, "structure": {"cell": {"a": 4.791, "b": 23.877, "c": 4.947}, "sites": [["Ca", "2a", 0, 0, 0], ["Ca", "4i", 0, 0.2003, 0], ["Ca", "4i", 0, 0.4001, 0], ["Ca", "4j", 0, 0.1004, 0.5], ["In", "2c", 0.5, 0, 0.5], ["In", "4j", 0, 0.2931, 0.5], ["O", "4i", 0, 0.1027, 0]], "relaxed_in": "r²SCAN", "starting_structure": "a guess, made by putting other elements into another crystal's structure, and relaxing or resizing it with learned potentials"}, "ground_state": {"method": "r²SCAN", "program": "our DFT code", "energy_above_hull_meV_per_atom": 0, "magnetic_order": "ferromagnetic", "kind_of_order_is_decided_in_this_method": false}, "notes_on_the_results": {"notes": ["The remaining notes are on the crystal's structure and ground state.", "DFT often gives a metal weak moments that the real one lacks, so this one's may not be real."]}, "run_times": {"this_property": ["Our DFT code, r²SCAN single point with Bader charges (12 atoms, 384 k-points, spin-polarised): 48 s on 16 vCPUs (AMD EPYC)."]}}